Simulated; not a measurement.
{"property": "cleavage", "host": "LiF", "host_structure": "rock-salt", "plane": "(1 0 0)", "series": ["The cleavage of rock-salt LiF", "The cleavage of rock-salt crystals on (1 0 0)"], "definition": "The work of separation is the energy to part the crystal at a cut, per unit area, and so is the sum of the two new faces' energies. The rigid one moves the two sides apart with no atom relaxed, and the traction is its slope with the opening. The cut is the one with the lowest relaxed work that was found in the plane's own cell, and the lowest work also counts any wider cell that was searched. Griffith's toughness is the stress intensity at which a sharp mode-I crack on this plane releases the lowest work, by anisotropic elasticity in plane strain. It is given as a range over the directions of the crack's front. It leaves out lattice trapping and plastic flow, so a ductile metal's real toughness is far higher. The z axis is the plane's normal, so a slab's upper face is (1 0 0).", "method": "r²SCAN in VASP 6.6.1 (a patched build), on 16 atoms that are 16.0 Å thick, in a cell of 2.82 × 2.82 Å, with about 12.5 Å of vacuum once they're apart. The learned potential PET-MAD ranked 2 cuts of the plane's own cell, and searched the lowest for other forms, in 34 relaxations from shakes and bursts of heat. It searched 2 doubled cells and the 2×2 one likewise, for reconstructions and stepped cuts, in 1058 more. r²SCAN then relaxed the starts that are listed, and every value and structure here is DFT's. No atom was added or removed, and a reconstruction of a longer period would be missed. Proposed forms in which a layer peels off were left out, since in a metastable crystal they begin another phase. So were clean faces on which the search's heat or hard shakes had put an atom on another element's site, or sunk one metal below another, which takes diffusion. The slab's middle, with 4 of its atoms, was held as in the crystal. The rest was relaxed on 25 k-points, and the energy is on 64 k-points, with Gaussian smearing of 0.07 eV and, where its faces differ, a dipole correction. A relaxation had that only if the slab has a gap and its two vacuum levels differ by over 1 eV. The closed cell has the same points in the plane, and its cut was opened by lengthening its third vector. All values are from plane waves to 600 eV and the PAW datasets Li_sv_GW and F_GW_new. Stresses were corrected for the basis's Pulay stress. Moments, parallel on each face, were tried on the atoms that lose bonds, in the rigid cut and in any low slab with a gap under 0.6 eV. A magnetic state is given if it's over 4 meV lower, so where moments are just setting in, a traction can be too high by a few per cent of the peak. PBEsol and r²SCAN+rVV10 repeated the key energies, and the traction at r²SCAN's peak, as single points on its structures, strained to their own lattices, but for r²SCAN+rVV10, which is on r²SCAN's. HSE06 repeated the relaxed work on the unstrained structures and 32 k-points, with r²SCAN's change to the finer mesh added. The other functionals had the starting moments of r²SCAN's magnetic states, and tried no others. Bader's charges are from critic2. Neighbours are listed out to 2.43 Å, or to 1.22 times the nearest one's distance if that is more, and gaps are those on the k-mesh. There is no spin–orbit coupling, zero-point motion or temperature.", "known_errors": "On the cases calculated so far, the main method missed its check against published measurements, most of them taken from abstracts or at second hand: Griffith's toughness was off by 31% (0.18 MPa√m) at the median of 37 measured planes of brittle crystals, and too low in 25, and the order was right in 92% of the pairs whose measurements differ by over 30%. The plane of lowest toughness was one that is seen to cleave most readily in 36 of 47 crystals. In a sample of planes, a finer k-mesh or a thicker slab moved the work by under 1%, but by 3% where a face reconstructs deeply. Single points in a second code, our DFT code, on the same structures gave most works within 2%, and all within about 4%. With dispersion a slab still attracts its images: twice the vacuum raised such functionals' works by up to 0.013 J/m², which is 3% of a layered crystal's. A harder search of the wider cells was then added wherever a wider form competes, except in metallic elements, but such a plane may have a still lower one. The traction is that of the cut of the lowest rigid work, and on the learned potential another cut's peak is over 10% lower in 4% of planes.", "rigid_work_of_separation_J_per_m2": {"r2SCAN": 0.918, "PBEsol": 0.757, "r2SCAN+rVV10": 1.152}, "relaxed_work_of_separation_J_per_m2": {"r2SCAN": 0.881, "PBEsol": 0.717, "r2SCAN+rVV10": 1.117, "HSE06": 0.635}, "agreement_on_the_lowest_work": "The methods span 0.482 J/m², or 58% of their mean size.", "peak_traction_GPa": {"r2SCAN": 8.89, "PBEsol": 7.3, "r2SCAN+rVV10": 9.86}, "agreement_on_the_traction": "The methods span 2.56 GPa, or 29% of their mean size.", "opening_at_the_peak_r2SCAN_ang": 0.45, "Griffith_toughness_r2SCAN_MPa_sqrt_m": [0.357, 0.361], "stiffness_along_the_normal_r2SCAN_GPa": 146, "cut": {"bonds_broken_in_the_cell": "2 Li–F of 1.99 Å", "outermost_atoms": "1 Li + 1 F on both faces", "gap_between_its_atomic_planes_ang": 1.99, "bonds_broken_per_nm2": 25.1, "rigid_work_per_broken_bond_r2SCAN_eV": 0.23}, "perfect_crystal_r2SCAN": {"space_group": "Fm-3m (225)", "conventional_cell_to_which_the_indices_refer": {"a_ang": 3.989}, "gap_eV": 10.31, "atoms": [{"element": "Li", "neighbours_ang": "6 F at 1.995", "bader_charge_e": 0.91}, {"element": "F", "neighbours_ang": "6 Li at 1.995", "bader_charge_e": -0.91}]}, "rigid_opening_r2SCAN": {"columns": ["opening_ang", "energy_J_per_m2", "traction_GPa", "gap_eV"], "rows": ["0 | 0.0 | 0.23 | 10.32", "0.15 | 0.058 | 6.94 | 10.16", "0.3 | 0.172 | 8.16 | 9.88", "0.45 | 0.301 | 8.89 | 9.52", "0.6 | 0.421 | 7.46 | 9.13", "0.8 | 0.554 | 5.66 | 8.66", "1.05 | 0.676 | 4.23 | 8.16", "1.4 | 0.785 | 2.49 | 7.65", "1.9 | 0.862 | 0.82 | 7.22", "2.6 | 0.903 | 0.03 | 6.95", "3.6 | 0.915 | -0.09 | 6.9", "apart | 0.918 | – | 7.26"]}, "starts_on_the_coarser_mesh_r2SCAN": [{"start": "the rigid cut", "work_J_per_m2": 0.88, "ended": "as the one given"}, {"start": "a shake of the best", "work_J_per_m2": 0.88}], "relaxed_slab_r2SCAN": {"slab_gap_eV": 7.69, "ionisation_energy_of_the_highest_filled_level_which_may_be_a_surface_state_eV": 8.1, "outermost_atoms_of_either_face": [{"element": "F", "depth_ang": 0.0, "moved_outwards_ang": 0.03, "moved_sideways_ang": 0.0, "neighbours_ang": "4 Li at 1.996, 1 Li at 2.008", "bader_charge_e": -0.92}, {"element": "Li", "depth_ang": 0.06, "moved_outwards_ang": -0.04, "moved_sideways_ang": 0.0, "neighbours_ang": "1 F at 1.957, 4 F at 1.996", "bader_charge_e": 0.92}, {"element": "Li", "depth_ang": 2.01, "moved_outwards_ang": 0.01, "moved_sideways_ang": 0.0, "neighbours_ang": "5 F at 1.996, 1 F at 2.008", "bader_charge_e": 0.91}, {"element": "F", "depth_ang": 2.02, "moved_outwards_ang": 0.0, "moved_sideways_ang": 0.0, "neighbours_ang": "1 Li at 1.957, 5 Li at 1.994", "bader_charge_e": -0.91}], "structure": {"cell_ang": [[2.821, 0.0, 0.0], [0.0, 2.821, 0.0], [0.0, 0.0, 26.5]], "atoms_ang": ["Li 1.410 1.410 6.286", "F -2.821 0.000 6.225", "Li 2.821 2.821 8.233", "F -1.410 1.410 8.243", "Li 4.231 4.231 10.235", "F 0.000 2.821 10.235", "Li 5.642 5.642 12.234", "F 1.410 4.231 12.234", "Li 7.052 7.052 14.229", "F 2.821 5.642 14.229", "Li 8.463 8.463 16.228", "F 4.231 7.052 16.228", "Li 9.873 9.873 18.230", "F 5.642 8.463 18.220", "Li 11.284 11.284 20.177", "F 7.052 9.873 20.238"]}}, "run_times": ["r²SCAN relaxation of the crystal, in VASP (2 atoms): 60 s on 16 vCPUs (AMD EPYC).", "a search of cuts and their faces on the learned potential PET-MAD (16 atoms): 76 s on 16 vCPUs (Intel Xeon).", "r²SCAN relaxation of a slab, in VASP (16 atoms): 201 s on 16 vCPUs (AMD EPYC).", "r²SCAN relaxation of a slab, from a shake, in VASP (16 atoms): 594 s on 16 vCPUs (AMD EPYC).", "r²SCAN single point of the closed cell, in VASP, 2 runs (16 atoms): 35 to 95 s each on 16 vCPUs (AMD EPYC).", "r²SCAN single point of a slab, in VASP, 3 runs (16 atoms): 63 to 206 s each on 16 vCPUs (Intel Xeon).", "r²SCAN single point of a partly opened cut, in VASP, 10 runs (16 atoms): 56 to 112 s each on 16 vCPUs (AMD EPYC, Intel Xeon).", "PBEsol relaxation of the crystal, in VASP (2 atoms): 10 s on 16 vCPUs (AMD EPYC).", "PBEsol single point of the closed cell, in VASP (16 atoms): 18 s on 16 vCPUs (AMD EPYC).", "PBEsol single point of a slab, in VASP, 2 runs (16 atoms): 47 to 53 s each on 16 vCPUs (AMD EPYC).", "PBEsol single point of a partly opened cut, in VASP (16 atoms): 27 s on 16 vCPUs (Intel Xeon).", "r²SCAN+rVV10 single point of the closed cell, in VASP (16 atoms): 43 s on 16 vCPUs (AMD EPYC).", "r²SCAN+rVV10 single point of a slab, in VASP, 2 runs (16 atoms): 94 to 107 s each on 16 vCPUs (AMD EPYC).", "r²SCAN+rVV10 single point of a partly opened cut, in VASP (16 atoms): 109 s on 16 vCPUs (Intel Xeon).", "HSE06 single point of the closed cell, in VASP (16 atoms): 605 s on 32 vCPUs (AMD EPYC).", "HSE06 single point of a slab, in VASP (16 atoms): 757 s on 32 vCPUs (AMD EPYC).", "a search of faces in a wider cell on the learned potential PET-MAD, 3 runs (32 to 64 atoms): 564 to 2,367 s each on 16 vCPUs (AMD EPYC).", "r²SCAN phonons and stiffness of the unstrained crystal, in VASP (32 atoms): 266 s on 32 vCPUs (Intel Xeon)."]}